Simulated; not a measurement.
{"material": "amorphous As₄₇Ga₈Si₅Se₃₂Te₈", "family": "chalcogenide glasses", "design": {"Ge": 0, "As": 47, "Sb": 0, "Si": 5, "Ga": 8, "chalcogens": {"Se": 80, "Te": 20}}, "nominal_atomic_percent": {"As": 47, "Ga": 8, "Si": 5, "Se": 32.0, "Te": 8.0}, "method": "One small cell of this glass, which a learned potential quenched from the melt. r²SCAN-D3 in the DFT code relaxed the atoms without spin, in a cell whose volume the potential had set, and HSE06 was run on the result. A gap lies between a cell's highest filled and lowest empty levels at Γ. The gap without tail states leaves about four orbitals per hundred atoms out of each band. The formation energy is from the elements' crystals, with no correction. The quench is many orders of magnitude faster than any real melt's, and the glass has no hydrogen or pores, so a deposited film may be denser or lighter. This composition may crystallise or unmix when it is really melted. In tests r²SCAN-D3 lowered the potential's resting cells by 20 to 75 meV/atom, so the potential's structures are approximate.", "check_against_measurements": "None of these values has been checked against measurements.", "atoms_in_the_cell": {"As": 37, "Ga": 7, "Se": 25, "Si": 4, "Te": 6}, "shows_crystalline_order": false, "formation_energy_ev_per_atom": -0.1, "r2scan_gap_ev": 0.879, "r2scan_gap_without_tail_states_ev": 1.453, "hse06_gap_ev": 1.304, "hse06_gap_without_tail_states_ev": 1.896, "relaxation": {"converged": true, "steps": 27, "energy_change_ev": -3.055, "largest_force_left_ev_per_angstrom": 0.062}, "structure_from_the_learned_potential": {"cubic_cell_side_angstrom": 13.17, "positions_angstrom": {"As": [[11.257, 12.904, 7.599], [9.513, 7.435, 3.316], [3.483, 1.903, 10.362], [2.999, 1.66, 1.372], [11.096, 4.999, 9.106], [11.724, 8.659, 7.824], [4.297, 8.26, 6.359], [11.387, 5.19, 5.501], [9.384, 1.975, 5.182], [12.178, 10.583, 12.988], [9.402, 9.248, 8.548], [9.07, 4.426, 5.08], [4.813, 11.909, 12.346], [11.037, 2.207, 1.769], [5.29, 7.088, 11.614], [11.644, 1.74, 4.172], [5.248, 2.143, 2.397], [8.48, 7.262, 7.391], [3.091, 4.396, 10.625], [2.312, 0.408, 3.367], [0.535, 0.346, 7.567], [4.745, 10.267, 2.78], [1.453, 0.98, 11.353], [5.94, 9.332, 7.88], [6.141, 11.24, 6.261], [5.074, 1.277, 12.116], [0.031, 6.17, 9.75], [0.746, 4.464, 11.434], [0.165, 2.555, 9.992], [12.017, 3.539, 7.298], [10.49, 11.131, 11.217], [12.894, 8.374, 11.933], [8.528, 10.657, 0.816], [0.833, 12.331, 9.781], [3.928, 6.33, 7.957], [3.35, 7.572, 10.048], [10.102, 1.972, 7.55]], "Ga": [[4.093, 1.905, 6.247], [2.007, 7.915, 2.139], [8.975, 8.077, 10.749], [12.947, 10.949, 4.804], [7.92, 8.142, 5.108], [2.63, 11.41, 2.18], [2.744, 4.491, 3.933]], "Se": [[0.528, 6.919, 0.495], [1.489, 11.717, 6.259], [11.272, 1.713, 10.946], [5.791, 12.031, 1.404], [6.09, 2.968, 7.049], [8.613, 2.496, 1.829], [4.622, 0.512, 4.273], [4.093, 0.154, 8.019], [5.105, 4.268, 3.426], [10.632, 9.514, 1.358], [9.423, 12.591, 12.817], [2.048, 6.77, 4.263], [8.031, 6.299, 1.861], [4.28, 5.082, 12.581], [0.713, 10.008, 2.673], [10.87, 7.068, 11.847], [11.534, 9.106, 5.489], [7.915, 10.531, 4.856], [11.375, 4.601, 1.905], [4.219, 8.472, 1.288], [7.677, 12.663, 7.523], [7.522, 9.463, 12.142], [2.127, 3.101, 5.834], [5.722, 7.144, 4.824], [2.519, 11.619, 12.917]], "Si": [[6.202, 1.062, 8.286], [11.659, 12.814, 9.997], [9.227, 4.549, 2.689], [10.711, 6.537, 7.352]], "Te": [[1.49, 3.709, 1.756], [7.144, 1.57, 10.563], [11.101, 12.438, 3.693], [7.271, 6.039, 10.262], [3.94, 10.046, 9.394], [1.338, 6.048, 7.467]]}}, "structure_relaxed_by_dft": {"cubic_cell_side_angstrom": 13.17, "positions_angstrom": {"As": [[11.064, 12.716, 7.787], [9.627, 7.357, 3.802], [3.252, 2.084, 10.36], [2.975, 1.688, 1.324], [10.826, 4.983, 9.135], [11.644, 8.624, 7.723], [4.109, 8.378, 6.137], [10.927, 5.67, 5.199], [9.665, 1.839, 5.382], [12.423, 10.672, 0.199], [9.355, 9.498, 8.291], [8.978, 4.186, 5.228], [4.763, 12.229, 12.148], [11.37, 2.244, 1.973], [5.224, 7.16, 11.039], [11.896, 1.614, 4.356], [5.209, 2.212, 2.39], [8.238, 7.398, 7.632], [2.805, 4.537, 10.669], [2.229, 0.492, 3.351], [0.345, 0.183, 7.586], [4.855, 10.525, 2.566], [1.263, 1.007, 11.365], [5.723, 9.381, 7.753], [6.197, 11.387, 6.343], [4.822, 1.596, 12.2], [12.855, 6.245, 9.785], [0.435, 4.667, 11.576], [12.945, 2.653, 10.253], [12.136, 3.257, 7.909], [10.72, 11.111, 11.58], [0.411, 8.869, 12.014], [8.616, 9.86, 0.857], [0.696, 12.326, 9.853], [4.095, 6.361, 7.599], [3.182, 7.436, 9.648], [10.107, 1.833, 7.814]], "Ga": [[4.097, 1.936, 6.254], [2.338, 7.995, 2.134], [9.774, 9.022, 10.62], [12.925, 10.868, 4.73], [7.713, 8.09, 5.211], [2.684, 11.576, 2.13], [2.724, 4.654, 3.674]], "Se": [[0.954, 7.094, 0.354], [1.364, 11.569, 6.327], [10.971, 1.617, 11.199], [5.937, 12.117, 1.13], [6.166, 2.847, 6.919], [8.869, 2.176, 1.955], [4.51, 0.594, 4.234], [3.995, 0.169, 7.948], [5.071, 4.317, 3.357], [10.912, 9.275, 1.466], [8.972, 11.969, 12.92], [1.893, 6.795, 4.138], [7.992, 6.104, 2.357], [4.403, 5.278, 12.318], [0.951, 9.991, 2.653], [11.58, 7.498, 11.497], [11.832, 8.807, 5.345], [8.087, 10.453, 5.205], [11.305, 4.653, 2.047], [4.448, 8.602, 1.187], [7.504, 12.511, 8.081], [8.088, 8.451, 12.173], [2.07, 3.253, 5.73], [5.584, 7.31, 4.57], [2.524, 11.735, 12.823]], "Si": [[6.077, 1.081, 8.375], [11.553, 12.817, 10.128], [9.188, 4.262, 2.837], [10.451, 6.542, 7.358]], "Te": [[1.451, 3.697, 1.619], [6.91, 1.94, 10.621], [11.243, 12.404, 3.517], [7.047, 5.872, 9.44], [3.632, 9.988, 9.19], [1.69, 5.235, 7.381]]}}, "run_times": ["a learned potential's quench at 0.5 K/ps in LAMMPS, 4 melts to a run, 4 runs (400 atoms): 4,760 to 4,809 s each on 4 vCPUs (Intel Xeon).", "a learned potential's quench of 6 small cells in LAMMPS (81 atoms): 237 s on 4 vCPUs (AMD EPYC).", "r²SCAN-D3 relaxation, 6 runs (79 to 81 atoms): 88 to 478 s each on 16 vCPUs (AMD EPYC, Intel Xeon).", "r²SCAN-D3 single point, 6 runs (79 to 81 atoms): 9 to 26 s each on 16 vCPUs (AMD EPYC, Intel Xeon).", "HSE06 single point, 6 runs (79 to 81 atoms): 22 to 56 s each on 16 vCPUs (AMD EPYC, Intel Xeon)."]}